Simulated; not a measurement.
{"material": "R-3 Ba₂BiSbO₆(0001) on Pmn2₁ Cu₂CdGeS₄(110)", "family": "junctions of semiconductors and insulators", "design": {"substrate": "Cu2CdGeS4", "film": "Ba2BiSbO6", "fit": 1}, "method": "One abrupt interface between two stoichiometric slabs in vacuum, at 0 K, with the film strained to the substrate. Indices are on the axes of each space group's standard setting. Each crystal was relaxed beforehand in r²SCAN+rVV10 in VASP. The learned potential PET-MAD ranked its faces and endings, and with D3 chose the arrangement, and but for magnetic metals and some other magnets set the film's thinning and inner displacements and each slab's far face, which DFT holds as they are. r²SCAN+rVV10 in our DFT code (PAW, 480 eV, dipole correction) relaxed up to 6 Å on each side of the interface, and the same atoms of each slab alone, for up to three pairs of endings. The values are those of the pair with the highest work of separation less the cost of its two cuts, which is the potential's less what the bare slabs gain in DFT. Band edges are those of the unstrained bulk crystals in HSE06, plus any spin–orbit shift, lined up by the atoms' potentials in each slab's middle, and followed to the interface along any field there. The spin–orbit shifts of Ba₂BiSbO₆ are HSE06's own, on that build. They're how far the whole zone's edges move, against the mean potential, when the coupling is turned on. The spin–orbit shifts of Cu₂CdGeS₄ are from r²SCAN in VASP.", "check_against_measurements": {"summary": "The valence offsets were compared with published measurements on 103 pairs, whatever face was measured, and the conduction offsets on 40, many of them derived from measured gaps. They were 0.91 and 0.93 eV off (root mean square). Half of the valence offsets were within 0.38 eV, but 19 missed by over 1 eV, and the worst by 3.9 eV. Sorted afterwards, those with a face that is said to be made neutral by a partly filled plane, or with a warning of a field, did no better than predicting no change, and those with a gap of over 6 eV were about 1.2 eV off. The work and the dipole are unchecked. About a fifth of the library was added after this comparison: most of its magnets, ordered alloys and semimetals, every crystal of over 24 atoms, and those with Pr, Nd or a noble gas.", "properties": {"valence offset": {"bar": "missed, with a mean error in a change of 0.92 eV, against a bar of 0.35 and 1.76 for predicting no change", "least_change_taken_as_resolved": "0.95 eV"}, "conduction offset": {"bar": "missed, with a mean error in a change of 0.70 eV, against a bar of 0.35 and 1.42 for predicting no change", "least_change_taken_as_resolved": "0.95 eV"}}}, "warnings": ["Nothing tests how far the two crystals would react in time, or whether this interface could be grown. Other faces, endings or oxygen contents can give very different values."], "caution": "Some of these results are doubtful; see the notes after them.", "substrate": {"formula": "Cu2CdGeS4", "space_group": "Pmn2_1", "lattice_lengths_A": [7.665, 6.509, 6.278], "face": "(110)", "cells_in_the_ending": 1, "outer_planes_before_relaxing": "CdS, CuS at 0.4 Å, CuS at 1.3 Å, GeS at 1.7 Å", "on_the_relaxed_bare_face": "each element's outermost atom lies at a depth of 0.0 Å for S, 0.6 Å for Cd, 1.0 Å for Cu and 1.7 Å for Ge", "hse06_gap_eV": 1.7, "r2scan_rvv10_gap_without_spin_orbit_coupling_eV": 0.82, "spin_orbit_coupling_included": true, "bare_ionisation_energy_eV": 5.58, "bare_electron_affinity_eV": 3.88}, "film": {"formula": "Ba2BiSbO6", "space_group": "R-3", "lattice_lengths_A": [6.066, 6.066, 14.669], "face": "(0001)", "cells_in_the_ending": 2, "outer_planes_before_relaxing": "Bi, Ba₂O₆ at 1.3 Å, Sb₂ at 2.4 Å", "on_the_relaxed_bare_face": "each element's outermost atom lies at a depth of 0.0 Å for Bi, 0.9 Å for O, 1.1 Å for Ba and 2.2 Å for Sb", "note": "The lattice lengths are the unstrained crystal's, and the bare levels the strained film's.", "hse06_gap_eV": 2.59, "r2scan_rvv10_gap_without_spin_orbit_coupling_eV": 2.34, "spin_orbit_coupling_included": true, "bare_ionisation_energy_eV": 3.98, "bare_electron_affinity_eV": 1.38}, "fit": "2 cells of Ba₂BiSbO₆(0001) on 1 of Cu₂CdGeS₄(110), with [2-1-10] along [001], in 63.1 Å² and 160 atoms; the film is strained by +3.5% and −4.3% in the plane and +0.6% along its normal", "values": {"valence_offset_eV": -0.46, "conduction_offset_eV": 0.44, "work_of_separation_J_per_m2": 0.83, "shortest_distance_across_A": 2.25, "interface_dipole_eV": -2.07, "alignment": "straddling (type I), with the lower conduction edge in Cu₂CdGeS₄ and the higher valence edge in Cu₂CdGeS₄"}, "standard_errors": {}, "definitions": {"valence_offset_eV": "The film's valence edge less the substrate's.", "conduction_offset_eV": "The film's conduction edge less the substrate's.", "work_of_separation_J_per_m2": "The energy to part the interface into two relaxed slabs, with the film still strained.", "shortest_distance_across_A": "The shortest distance between an atom of the substrate and one of the film.", "interface_dipole_eV": "How far joining raises the film's levels against the substrate's, from where a common vacuum level puts them."}, "search": ["the learned potential PET-MAD, with D3's dispersion, relaxed 32 placings, and has a work of separation of 0.82 J/m² for this one", "Cu₂CdGeS₄ ends, before relaxing and in one cell of its face, in CdS, CuS at 0.4 Å, CuS at 1.3 Å, GeS at 1.7 Å", "Ba₂BiSbO₆(0001) is made neutral by a partly filled outer plane, and ends, before relaxing and in 2 cells of its face, in Bi, Ba₂O₆ at 1.3 Å, Sb₂ at 2.4 Å"], "other_endings": [], "bonding": "shortest distance across 2.25 Å (O–Cd, the film's atom first); contacts within 1.17 times their covalent radii and 0.7 Å of both atoms' shortest: O–Cd 3.2 per nm² at 2.25–2.27 Å, Ba–S 3.2 per nm² at 3.12–3.14 Å", "structure": {"cell_A": [[6.278, 0.0, 0.0], [0.0, 10.056, 0.0], [0.0, 0.0, 57.6]], "symbols": "Cd S S Cu Cu S Ge S S Ge S Cu Cu S S Cd Cd S S Cu Cu S Ge S S Ge S Cu Cu S S Cd Cd S S Cu Cu S Ge S S Ge S Cu Cu S S Cd Cd S S Cu Cu S Ge S S Ge S Cu Cu S S Cd Cd S S Cu Cu S Ge S S Ge S Cu Cu S S Cd Bi Ba Ba O O O O O O Sb Sb O O O O O O Ba Ba Bi Bi Ba Ba O O O O O O Sb Sb O O O O O O Ba Ba Bi Bi Ba Ba O O O O O O Sb Sb O O O O O O Ba Ba Bi Bi Ba Ba O O O O O O Sb Sb O O O O O O Ba Ba Bi", "substrate_atoms": 80, "positions_from_the_learned_potential_A": [[6.04, 6.88, 7.31], [3.68, 6.53, 6.67], [0.93, 9.05, 7.17], [3.03, 8.42, 7.65], [5.99, 3.12, 8.52], [3.92, 3.09, 7.83], [3.19, 5.1, 8.32], [0.92, 5.0, 8.44], [4.12, 9.8, 8.98], [0.09, 9.66, 9.13], [0.98, 1.6, 9.5], [3.28, 1.81, 9.57], [0.02, 6.04, 10.28], [4.01, 5.83, 10.31], [0.64, 8.2, 10.75], [3.19, 8.2, 10.75], [0.04, 2.45, 11.71], [3.79, 2.43, 11.69], [0.89, 4.8, 12.06], [3.16, 4.6, 12.06], [0.02, 8.99, 12.81], [4.03, 9.02, 13.02], [3.2, 1.02, 13.33], [0.96, 0.9, 13.46], [4.1, 5.56, 13.9], [0.06, 5.44, 14.04], [0.89, 7.5, 14.35], [3.16, 7.53, 14.55], [0.02, 1.86, 15.31], [4.03, 1.66, 15.31], [0.65, 4.04, 15.69], [3.19, 4.03, 15.7], [0.05, 8.27, 16.62], [3.78, 8.26, 16.64], [0.89, 0.59, 17.02], [3.16, 0.38, 17.02], [0.02, 4.77, 17.78], [4.03, 4.8, 17.98], [3.2, 6.86, 18.29], [0.96, 6.75, 18.43], [4.1, 1.34, 18.87], [0.06, 1.23, 19.0], [0.89, 3.29, 19.31], [3.16, 3.32, 19.52], [0.02, 7.71, 20.27], [4.03, 7.5, 20.27], [0.65, 9.88, 20.65], [3.19, 9.87, 20.67], [0.05, 4.06, 21.59], [3.78, 4.05, 21.6], [0.89, 6.43, 21.98], [3.16, 6.22, 21.99], [0.02, 0.56, 22.74], [4.03, 0.59, 22.94], [3.2, 2.65, 23.25], [0.96, 2.53, 23.39], [4.1, 7.19, 23.83], [0.06, 7.07, 23.96], [0.89, 9.13, 24.27], [3.16, 9.16, 24.48], [0.02, 3.49, 25.23], [4.03, 3.28, 25.23], [0.67, 5.65, 25.59], [3.21, 5.65, 25.63], [0.04, 9.92, 26.54], [3.78, 9.94, 26.54], [0.91, 2.23, 26.87], [3.19, 2.08, 27.04], [0.11, 6.26, 27.71], [4.11, 6.46, 27.89], [3.23, 8.53, 28.2], [0.99, 8.29, 28.3], [4.11, 2.85, 29.01], [0.08, 2.86, 28.84], [0.88, 4.87, 29.34], [3.03, 4.77, 28.83], [6.18, 9.68, 29.61], [4.07, 9.27, 30.09], [0.8, 1.48, 30.38], [3.22, 1.78, 31.33], [2.85, 8.52, 50.93], [2.8, 2.13, 49.86], [6.01, 6.46, 49.73], [4.32, 4.28, 49.59], [1.46, 4.57, 49.81], [3.31, 6.93, 49.71], [1.14, 8.96, 49.81], [4.26, 9.72, 50.04], [0.17, 1.64, 49.76], [2.89, 5.19, 48.65], [6.01, 0.1, 48.74], [1.52, 6.21, 47.58], [4.32, 5.8, 47.35], [2.53, 3.6, 47.49], [4.61, 1.05, 47.64], [1.17, 0.55, 47.39], [5.6, 8.49, 47.82], [2.93, 8.51, 47.33], [6.03, 3.4, 47.66], [2.88, 1.8, 46.2], [6.03, 6.8, 46.18], [2.88, 5.15, 44.98], [6.02, 0.12, 44.98], [4.24, 7.48, 44.85], [1.42, 7.95, 44.99], [3.28, 0.03, 44.83], [1.1, 2.46, 44.85], [4.56, 2.93, 44.99], [0.15, 5.05, 44.83], [2.9, 8.49, 43.74], [6.04, 3.46, 43.74], [1.56, 9.49, 42.63], [4.39, 9.01, 42.49], [2.52, 6.89, 42.65], [4.7, 4.46, 42.63], [1.25, 3.98, 42.49], [5.66, 1.86, 42.65], [2.92, 1.76, 42.49], [6.06, 6.79, 42.49], [2.9, 5.14, 41.28], [6.04, 0.11, 41.28], [2.88, 8.5, 40.06], [6.02, 3.48, 40.06], [4.24, 0.78, 39.93], [1.42, 1.25, 40.07], [3.28, 3.38, 39.91], [1.1, 5.81, 39.93], [4.56, 6.28, 40.07], [0.15, 8.41, 39.91], [2.9, 1.78, 38.82], [6.04, 6.81, 38.82], [1.56, 2.79, 37.72], [4.39, 2.31, 37.57], [2.52, 0.19, 37.73], [4.7, 7.81, 37.72], [1.25, 7.34, 37.57], [5.66, 5.21, 37.73], [2.92, 5.12, 37.58], [6.06, 0.09, 37.58], [2.88, 8.49, 36.39], [6.04, 3.43, 36.36], [2.91, 1.81, 35.02], [6.01, 6.76, 35.18], [4.34, 4.17, 34.9], [1.47, 4.49, 35.0], [3.24, 6.7, 34.86], [1.05, 9.09, 35.14], [4.54, 9.53, 35.11], [0.07, 1.64, 35.1], [2.96, 5.09, 33.76], [6.07, 0.07, 33.91], [1.47, 6.18, 32.74], [4.6, 5.71, 32.58], [2.68, 3.48, 32.7], [4.68, 1.07, 32.89], [1.41, 0.64, 32.97], [5.77, 8.4, 32.91], [2.94, 8.59, 32.92], [6.24, 3.33, 32.78], [6.06, 6.82, 31.52]], "relaxed_positions_A": [[6.04, 6.88, 7.31], [3.68, 6.53, 6.67], [0.93, 9.05, 7.17], [3.03, 8.42, 7.65], [5.99, 3.12, 8.52], [3.92, 3.09, 7.83], [3.19, 5.1, 8.32], [0.92, 5.0, 8.44], [4.12, 9.8, 8.98], [0.09, 9.66, 9.13], [0.98, 1.6, 9.5], [3.28, 1.81, 9.57], [0.02, 6.04, 10.28], [4.01, 5.83, 10.31], [0.64, 8.2, 10.75], [3.19, 8.2, 10.75], [0.04, 2.45, 11.71], [3.79, 2.43, 11.69], [0.89, 4.8, 12.06], [3.16, 4.6, 12.06], [0.02, 8.99, 12.81], [4.03, 9.02, 13.02], [3.2, 1.02, 13.33], [0.96, 0.9, 13.46], [4.1, 5.56, 13.9], [0.06, 5.44, 14.04], [0.89, 7.5, 14.35], [3.16, 7.53, 14.55], [0.02, 1.86, 15.31], [4.03, 1.66, 15.31], [0.65, 4.04, 15.69], [3.19, 4.03, 15.7], [0.05, 8.27, 16.62], [3.78, 8.26, 16.64], [0.89, 0.59, 17.02], [3.16, 0.38, 17.02], [0.02, 4.77, 17.78], [4.03, 4.8, 17.98], [3.2, 6.86, 18.29], [0.96, 6.75, 18.43], [4.1, 1.34, 18.87], [0.06, 1.23, 19.0], [0.89, 3.29, 19.31], [3.16, 3.32, 19.52], [0.02, 7.71, 20.27], [4.03, 7.5, 20.27], [0.65, 9.88, 20.65], [3.19, 9.87, 20.67], [0.05, 4.06, 21.59], [3.78, 4.05, 21.6], [0.89, 6.43, 21.98], [3.16, 6.22, 21.99], [0.02, 0.56, 22.74], [4.03, 0.59, 22.94], [3.2, 2.65, 23.25], [0.96, 2.53, 23.39], [4.1, 7.19, 23.83], [0.06, 7.07, 23.96], [0.89, 9.13, 24.27], [3.16, 9.16, 24.48], [0.02, 3.49, 25.23], [4.03, 3.28, 25.23], [0.67, 5.65, 25.6], [3.21, 5.66, 25.62], [0.04, 9.9, 26.54], [3.78, 9.93, 26.54], [0.91, 2.21, 26.86], [3.19, 2.08, 27.04], [0.09, 6.29, 27.71], [4.1, 6.46, 27.89], [3.24, 8.53, 28.2], [1.0, 8.29, 28.33], [4.11, 2.83, 29.0], [0.09, 2.85, 28.83], [0.88, 4.87, 29.32], [3.04, 4.75, 28.84], [6.19, 9.68, 29.64], [4.07, 9.28, 30.1], [0.8, 1.5, 30.39], [3.22, 1.76, 31.33], [2.85, 8.51, 50.93], [2.8, 2.12, 49.86], [6.01, 6.45, 49.72], [4.33, 4.27, 49.59], [1.47, 4.57, 49.81], [3.31, 6.93, 49.71], [1.15, 8.95, 49.8], [4.27, 9.71, 50.03], [0.17, 1.63, 49.75], [2.89, 5.18, 48.65], [6.02, 0.1, 48.73], [1.52, 6.2, 47.58], [4.32, 5.79, 47.35], [2.53, 3.59, 47.48], [4.61, 1.04, 47.64], [1.18, 0.54, 47.38], [5.61, 8.48, 47.82], [2.93, 8.5, 47.32], [6.03, 3.39, 47.65], [2.88, 1.79, 46.2], [6.04, 6.8, 46.17], [2.89, 5.14, 44.98], [6.03, 0.11, 44.98], [4.25, 7.48, 44.84], [1.42, 7.94, 44.99], [3.29, 0.02, 44.82], [1.11, 2.45, 44.84], [4.56, 2.92, 44.99], [0.15, 5.04, 44.82], [2.91, 8.48, 43.73], [6.05, 3.45, 43.73], [1.57, 9.48, 42.63], [4.4, 9.0, 42.48], [2.52, 6.88, 42.64], [4.7, 4.45, 42.63], [1.26, 3.97, 42.48], [5.66, 1.85, 42.64], [2.93, 1.75, 42.49], [6.07, 6.78, 42.49], [2.91, 5.13, 41.28], [6.05, 0.1, 41.28], [2.89, 8.49, 40.06], [6.03, 3.47, 40.06], [4.25, 0.77, 39.93], [1.42, 1.24, 40.07], [3.29, 3.37, 39.91], [1.11, 5.8, 39.93], [4.56, 6.27, 40.07], [0.15, 8.4, 39.91], [2.91, 1.77, 38.82], [6.05, 6.8, 38.82], [1.57, 2.78, 37.71], [4.4, 2.3, 37.56], [2.52, 0.18, 37.73], [4.7, 7.8, 37.71], [1.26, 7.33, 37.56], [5.66, 5.2, 37.73], [2.93, 5.11, 37.57], [6.07, 0.08, 37.57], [2.88, 8.48, 36.39], [6.04, 3.42, 36.36], [2.92, 1.81, 35.02], [6.0, 6.76, 35.17], [4.34, 4.18, 34.92], [1.48, 4.47, 35.02], [3.21, 6.7, 34.86], [1.06, 9.11, 35.15], [4.54, 9.51, 35.1], [0.03, 1.64, 35.11], [2.95, 5.08, 33.77], [6.07, 0.07, 33.92], [1.45, 6.16, 32.74], [4.59, 5.74, 32.6], [2.7, 3.48, 32.72], [4.68, 1.07, 32.89], [1.41, 0.65, 32.98], [5.81, 8.4, 32.9], [2.92, 8.58, 32.92], [6.23, 3.34, 32.78], [6.05, 6.82, 31.52]], "largest_force_eV_per_A": 0.053}, "notes_on_the_results": {"warnings": ["Ba₂BiSbO₆'s bare levels, and so the dipole, are those of its partly filled plane, and may be far from a real surface's. So may the line-up, where the crystals hardly bond.", "The comparison with measurements had no search of the whole zone, and took every spin–orbit shift from r²SCAN, so it doesn't test how the edges of Ba₂BiSbO₆ are found here."]}, "run_times": ["structure search with the learned potential PET-MAD and D3 (160 atoms): 390 s on 16 vCPUs (AMD EPYC).", "r²SCAN+rVV10 potentials and edges of a bulk crystal in our DFT code, 2 runs (10 to 16 atoms): 5 to 12 s each on 16 vCPUs (AMD EPYC).", "HSE06 band edges of a bulk crystal in our DFT code, 2 runs (10 to 16 atoms): 11 to 14 s each on 16 vCPUs (AMD EPYC, Intel Xeon).", "r²SCAN+rVV10 relaxation of a slab in our DFT code, 3 runs (80 to 160 atoms): 107 to 511 s each on 16 vCPUs (Intel Xeon).", "r²SCAN+rVV10 single point of a slab in our DFT code, 3 runs (80 to 160 atoms): 76 to 462 s each on 16 vCPUs (Intel Xeon).", "HSE06 band edges of Cu₂CdGeS₄, at listed points and over the zone, in our DFT code (16 atoms): 17 s on 16 vCPUs (Intel Xeon).", "HSE06 band edges of Ba₂BiSbO₆, at listed points and over the zone, in our DFT code (10 atoms): 13 s on 16 vCPUs (AMD EPYC).", "HSE06 band edges of Ba₂BiSbO₆ over the zone, without and with spin–orbit coupling, each started from r²SCAN, in our DFT code (10 atoms): 150 s on 16 vCPUs (Intel Xeon)."]}